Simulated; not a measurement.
{"formula": "Y2Pd3AgSi4", "space_group": "P-4m2", "property": "orbital make-up of the electronic states", "method": {"name": "r²SCAN, with Löwdin's projections of the states", "program": "our DFT code", "known_error": "In our tests on 61 crystals, our DFT code and VASP agreed within 0.05 eV on a centre and 1 point on a share nine times in ten, but another choice of orbitals often changes a share by 10 to 60% of itself, and typically moves a centre by 0.1 eV, or by 0.3 for an early metal's d and 0.7 for a metal's p."}, "notes": ["Our DFT code projects the states on free atoms' orbitals, made orthogonal by Löwdin's method, and our own script averages over energy, so counts and shares are approximate.", "A shell's centre is the mean energy of the middle 80% of its filled states, over all its element's atoms, and its marks are the means around their 10% and 90% points. Its count includes its share of the bonds, so a formally empty shell has one too.", "Energies are from the Fermi level, and states are counted down to −12 eV, or −17 for Y 4d and Si 3p. A shell may have gaps between its marks, so its centre is a mean and needn't be a level. Weight in a distant band can pull a mark far out, and the centre too.", "Densities of states are of both spins, and are converged to about 5%, except beside narrow peaks and in dips. Those at the Fermi level are averaged over about 0.1 eV, so beside a steep edge they take in its tail.", "The rest of the states lies in shells that aren't named, such as most elements' outer s, or in no orbital, as between the atoms. Most metals' empty p shells aren't projected on, so their neighbours' counts and shares take in part of that weight.", "The d shell of Y is wide enough to take in part of the neighbours' states, so its weight in the filled states and at the Fermi level can be too high."], "structure": {"cell": {"a": 4.157, "c": 10.073}, "sites": [["Y", "2g", 0, 0.5, 0.2542], ["Pd", "1a", 0, 0, 0], ["Pd", "2g", 0, 0.5, 0.6215], ["Ag", "1b", 0.5, 0.5, 0], ["Si", "1c", 0.5, 0.5, 0.5], ["Si", "1d", 0, 0, 0.5], ["Si", "2g", 0, 0.5, 0.8583]], "relaxed_in": "r²SCAN", "starting_structure": "a guess, made by putting other elements into a known structure and scaling its cell"}, "values": {"filled_shells": {"Y 4d": {"electrons_per_atom": 2.1, "centre_eV": -2.55, "lower_mark_eV": -7.7, "upper_mark_eV": -0.4}, "Pd 4d": {"electrons_per_atom": 9.2, "centre_eV": -4.35, "lower_mark_eV": -6.3, "upper_mark_eV": -2.3}, "Ag 4d": {"electrons_per_atom": 9.7, "centre_eV": -5.76, "lower_mark_eV": -6.7, "upper_mark_eV": -3.9}, "Si 3p": {"electrons_per_atom": 3.0, "centre_eV": -3.57, "lower_mark_eV": -6.8, "upper_mark_eV": -0.7}}, "states_at_the_fermi_level_per_eV_per_atom": 0.33, "mean_states_per_eV_per_atom_in_ranges_from_the_fermi_level": {"−1.5 to 0 eV": 0.49, "−0.3 to 0 eV": 0.36, "0 to 0.3 eV": 0.31, "0 to 1.5 eV": 0.3}, "shares_at_the_fermi_level_percent": {"Si 3p": 38, "Y 4d": 32, "Pd 4d": 15, "Ag 4d": 3, "the rest": 12}, "states_at_the_fermi_level_per_eV_per_atom_of_its_element": {"Y 4d": 0.54, "Pd 4d": 0.17, "Ag 4d": 0.088, "Si 3p": 0.32}}, "ground_state": {"method": "r²SCAN", "program": "our DFT code", "energy_above_hull_meV_per_atom": 66, "magnetic_order": "none"}, "notes_on_the_results": {"notes": ["Within 1.5 eV of the Fermi level the density of states, per eV and atom and averaged over about 0.1 eV, is highest (0.63) at −1.25 eV. Within 1.5 eV of the Fermi level it is lowest (0.21) at the upper end of that range."]}, "run_times": {"this_property": ["Our DFT code, r²SCAN single point with density of states (10 atoms, 324 k-points, 1,792-point k-mesh for the density of states): 22 s on 16 vCPUs (AMD EPYC)."]}}